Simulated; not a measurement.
{"property": "local vibrational modes of a defect", "host": "diamond", "formula": "C", "defect": "Be on a site of C paired with an interstitial H", "symbol": "Be_C–H_i", "charge": "0", "space_group_of_the_host": "Fd-3m", "series": ["Local modes of an interstitial H paired with another defect, in diamond", "Local modes of Be_C–H_i in diamond, by charge", "Local modes of Be_C–H_i(0) across hosts"], "method": "Every value is calculated by DFT, and not measured, in the plane-wave PAW program VASP 6.6.1, and is in the meta-GGA r²SCAN unless it's under another method's name. The cell has 216 sites, on the lattice of r²SCAN in our DFT code, with one mean-value k-point, a cutoff of 500 eV and the PAW files Be, C_GW_new and H_GW. Each run began with a rough one in PBEsol. The form and spin that it starts from were the lowest at this charge in HSE06, in a search of many sites, shapes and spins in our DFT code, on an earlier build, in which this charge is stable for some Fermi levels. That leaves out states whose carrier spreads into the host's bands. Such a search misses a lower form in about 4% of cases. r²SCAN relaxed that start, and moved each light atom (H#1 and Be#2) by ±0.02 Å along three axes. The other force constants began as the perfect supercell's in r²SCAN, with guessed springs for new bonds. Those that a local mode needs were then calculated, by further moves along it, until at least 95% of it lay along calculated moves. That analysis is by our own code. To compare methods, the GGAs PBEsol and RPBE were each set to relax the defect in that cell, and to move it there along the highest of those modes, up to three (only the highest of a degenerate set), allowing for a small change in their shape. All keep that one lattice. Each method's own would change its values. There is no dispersion term, spin–orbit coupling, temperature or zero-point expansion of the lattice.", "lab_check": "For modes of H, r²SCAN passed a check against 43 measured lines, mostly stretches, in Si, Ge, III–V and II–VI compounds and oxides. Taking the anharmonic fundamental where one is given, it was 3.3% off on average and 12% at worst, and its changes between defects in one host were 15% off, with the right sign in all 61 that were over 3%. Ten of those stretches have only a harmonic value, which was 5% too high on average. With the same anharmonic shifts, HSE06 was about 4% off (mostly too high), PBEsol 6% (mostly too low) and RPBE 3%. For modes of heavier atoms, r²SCAN passed a check against 45 measured lines in semiconductors, with none in an oxide. It found no mode for one. Its harmonic values of the rest were 2.0% off on average and 9% at worst, and its changes between defects in one host were 8% off, with the right sign in 269 of the 270 that were over 3%. HSE06 was about 2% off, and PBEsol and RPBE 3 to 4% too low. Over both H and heavier atoms, 45 isotope shifts were 4.6% off. Most of the measured lines were read in abstracts, reviews and tables, and no mode in a gap of the host's bands was among them.", "known_error": "Most defects' modes in such crystals differ by under 3% between this cell and a smaller one. But among those for which the smaller was given up, as here, they differed by up to 15%, and no cell larger than this one was tried. Harder PAW files at 950 eV changed 115 defects' modes by 0.5% on average and 7% at most. Moving every atom changed three defects' by at most 0.2%. A mode near a band's edge can count as local in one cell and not in another, and one can be missed if it's weakly localised, above all in a gap, or if it lies mostly on a displaced neighbour. Under 1,000 cm⁻¹ HSE06's values, which come from its forces, are now and then rough. ", "definitions": "A local mode here lies outside the perfect crystal's phonon bands (over 1% above their top, or in a gap and 2.5% clear of them), and has at least 30% of its kinetic energy on the light atoms and their neighbours. The defect's other atoms may have modes of their own, which are given apart, and only where they were calculated and lie over 2% above the bands. The point group is that of the atoms within about 3 Å of the defect, to 0.05 Å. Modes that it makes degenerate are given as one, at their mean, since the cell's shape and its k-points can split them, and can lower the point group too. Wavenumbers are harmonic unless they're called anharmonic, and are for each element's commonest isotope. Whether a mode shows in infrared absorption or Raman scattering isn't calculated. A light atom's force constants and own wavenumbers are with every other atom held, along its three principal axes, and aren't lines of a spectrum. Its quartiles are those of the wavenumbers among which its kinetic energy along that axis is shared once all atoms move. Inside the host's bands these are rough, since they rest mostly on the perfect crystal's force constants, and are no sharp lines. A small v is a vacancy.", "notes": ["A smaller cell, of 96 sites, was tried first and given up. A light atom's bond came out 0.9% off the search's.", "In a cell of 96 sites with one k-point its structure, its electrons or its highest mode changed, so the methods aren't compared there, and HSE06 wasn't run.", "Its values may then still depend on the cell's size and the k-points."], "structure_in_r²SCAN": {"shape": "One H lies between the sites, with 1 C at 1.10 Å and 1 Be at 1.24 Å. One Be lies on a 4-fold site of C, with 1 H at 1.24 Å and 4 C at 1.57 to 1.88 Å. Those two atoms are 1.24 Å apart.", "point_group": "Cs", "atoms_Å": {"H#1": "0.000 0.000 0.000", "Be#2": "0.241 -1.200 0.197", "C#3": "-0.757 0.043 -0.791", "C#4": "1.188 -1.950 -0.801", "C#5": "-0.764 -1.947 1.171", "C#6": "1.168 -0.029 1.150"}, "largest_force_left_eV/Å": 0.005}, "electrons_in_r²SCAN": {"net_spin_μB": 1, "moments_in_the_atoms'_spheres_μB": {"Be#2": 0.08, "C#5": 0.07, "C#6": 0.19}, "least_gap_within_one_spin_at_the_k_point_eV": 0.49, "energies_of_other_net_spins_above_it_unrelaxed_eV": {"3 μB": 4.97}}, "top_of_the_host's_phonon_bands_in_r²SCAN": "1349 cm⁻¹, from the force constants of a perfect cell of 216 sites.", "local_modes": [{"r²SCAN_wavenumber_cm⁻¹": 2918, "degeneracy": 1, "lies": "116% above the host's phonon bands", "motion": "H#1 moves to and fro between C#3 and Be#2, lengthening one distance as it shortens the other: an asymmetric stretch.", "shares_of_its_kinetic_energy": {"H#1": 0.94, "C#3": 0.04, "Be#2": 0.02}, "moves_for_a_longest_of_1": {"H#1": "-0.54 0.65 -0.54", "C#3": "0.04 -0.01 0.04"}, "changes_of_bonds_with_those_moves": {"H#1–C#3": -0.85, "H#1–Be#2": 0.87}, "direction_of_H#1's_move": "5° from a ⟨111⟩ direction", "isotopes_in_r²SCAN": [{"change": "D in place of H at H#1", "wavenumber_cm⁻¹": 2135, "shift_cm⁻¹": -782.5, "ratio_of_H's_to_D's": 1.366}, {"change": "¹³C in place of ¹²C at C#3", "wavenumber_cm⁻¹": 2913, "shift_cm⁻¹": -4.5}], "by_method_cm⁻¹": {"r²SCAN": 2918, "PBEsol": 2628, "RPBE": 2747}, "methods'_range_as_%_of_their_mean": 10.5}, {"r²SCAN_wavenumber_cm⁻¹": 2183, "degeneracy": 1, "lies": "62% above the host's phonon bands", "shares_of_its_kinetic_energy": {"H#1": 0.85, "C#3": 0.08, "Be#2": 0.06}, "moves_for_a_longest_of_1": {"H#1": "0.41 0.78 0.47", "Be#2": "0.03 -0.08 0.02", "C#3": "-0.06 0.00 -0.06"}, "changes_of_bonds_with_those_moves": {"H#1–C#3": 0.69, "H#1–Be#2": 0.69, "Be#2–C#3": 0.15}, "direction_of_H#1's_move": "16° from a ⟨111⟩ direction", "isotopes_in_r²SCAN": [{"change": "D in place of H at H#1", "wavenumber_cm⁻¹": 1670, "shift_cm⁻¹": -513.7, "ratio_of_H's_to_D's": 1.308}, {"change": "¹³C in place of ¹²C at C#3", "wavenumber_cm⁻¹": 2176, "shift_cm⁻¹": -6.9}], "by_method_cm⁻¹": {"r²SCAN": 2183, "PBEsol": 2079, "RPBE": 2151}, "methods'_range_as_%_of_their_mean": 4.9}, {"r²SCAN_wavenumber_cm⁻¹": 1373, "degeneracy": 1, "lies": "2% above the host's phonon bands", "shares_of_its_kinetic_energy": {"Be#2": 0.31, "C#4": 0.25, "H#1": 0.05, "C#5": 0.05}, "moves_for_a_longest_of_1": {"H#1": "-0.71 0.15 0.68", "Be#2": "-0.53 0.18 0.60", "C#4": "0.32 -0.29 -0.46", "C#5": "0.23 0.04 -0.18", "C#6": "-0.11 -0.04 0.07"}, "changes_of_bonds_with_those_moves": {"Be#2–C#4": 1.41, "Be#2–C#5": -0.89, "Be#2–C#6": -0.21}, "direction_of_Be#2's_move": "13° from a ⟨110⟩ direction", "isotopes_in_r²SCAN": [{"change": "D in place of H at H#1", "no_value": "It then mixes with other modes, or no longer counts as local."}, {"change": "¹³C in place of ¹²C at C#4", "no_value": "It then mixes with other modes, or no longer counts as local."}], "by_method_cm⁻¹": {"r²SCAN": 1373, "PBEsol": 1345, "RPBE": 1355}, "methods'_range_as_%_of_their_mean": 2.1}], "light_atoms_in_r²SCAN": [{"atom": "H#1", "neighbours_Å": {"C#3": 1.096, "Be#2": 1.24}, "angle_between_them_°": 107, "principal_axes": [{"axis": "-0.53 0.67 -0.53", "force_constant_eV/Å²": 29.7, "own_wavenumber_cm⁻¹": 2832, "quartiles_cm⁻¹": [2920, 2920, 2920]}, {"axis": "-0.44 -0.74 -0.50", "force_constant_eV/Å²": 15.4, "own_wavenumber_cm⁻¹": 2038, "quartiles_cm⁻¹": [2180, 2180, 2180]}, {"axis": "0.73 0.04 -0.69", "force_constant_eV/Å²": 2.79, "own_wavenumber_cm⁻¹": 867, "quartiles_cm⁻¹": [580, 840, 1000]}], "harmonic_zero_point_energy_saved_by_D_meV": 100}, {"atom": "Be#2", "neighbours_Å": {"H#1": 1.24, "C#4": 1.568, "C#5": 1.587, "C#6": 1.772, "C#3": 1.876}, "principal_axes": [{"axis": "-0.59 0.55 0.59", "force_constant_eV/Å²": 39.3, "own_wavenumber_cm⁻¹": 1088, "quartiles_cm⁻¹": [610, 1030, 1370]}, {"axis": "0.28 0.83 -0.49", "force_constant_eV/Å²": 30.6, "own_wavenumber_cm⁻¹": 961, "quartiles_cm⁻¹": [580, 700, 1050]}, {"axis": "0.76 0.12 0.64", "force_constant_eV/Å²": 9.22, "own_wavenumber_cm⁻¹": 527, "quartiles_cm⁻¹": [430, 430, 510]}]}], "bonds_by_method_Å": {"H#1–C#3": {"r²SCAN": 1.096, "PBEsol": 1.139, "RPBE": 1.117}, "Be#2–H#1": {"r²SCAN": 1.24, "PBEsol": 1.244, "RPBE": 1.24}}, "host_crystal": {"primitive_cell_Å": ["0.0000 1.7799 -1.7799", "-1.7799 -1.7799 0.0000", "0.0000 1.7799 1.7799"], "supercell_matrices": {"216 sites": [[-3, 0, 3], [-3, 0, -3], [-3, -6, -3]]}}, "run_times": ["r²SCAN relaxation, force constants and local modes, in VASP, in the small cell (97 atoms): 3,408 s on 16 vCPUs (AMD EPYC).", "r²SCAN relaxation, force constants and local modes, in VASP, in the main cell (217 atoms): 6,534 s on 32 vCPUs (AMD EPYC).", "r²SCAN relaxation and displacements, in VASP, in the small cell (97 atoms): 1,780 s on 16 vCPUs (AMD EPYC).", "PBEsol relaxation and displacements, in VASP, in the main cell (217 atoms): 2,763 s on 16 vCPUs (Intel Xeon).", "RPBE relaxation and displacements, in VASP, in the main cell (217 atoms): 2,743 s on 16 vCPUs (AMD EPYC).", "r²SCAN single point at another spin, in VASP, in the main cell (217 atoms): 531 s on 16 vCPUs (AMD EPYC)."]}